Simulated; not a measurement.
{"film": "amorphous In–Ga–Mg oxide (In:Ga:Mg = 1:1:1)", "defect": "an oxygen vacancy", "series": "Oxygen vacancies in amorphous In–Ga–Mg oxide (In:Ga:Mg = 1:1:1), from site to site", "method": "Plane-wave PAW DFT in our DFT code, at the one k-point (¼, ¼, ¼) and at the film's own fixed lattice. r²SCAN found the structures, with the middle of a smooth cutoff at 330 eV in the searches and then at 540 eV. HSE06, DD-PBE0 and HISS are single points at those structures, at 510 eV. DD-PBE0 has 1/ε∞ = 0.3 of exact exchange, by the film's calculated ε∞, and HISS is a double range-separated hybrid. An even number of electrons was relaxed without spin, and then tested for a lower magnetic state in r²SCAN, but in the hybrids only at saddles with a narrow gap. \"HSE06, relaxed\" is no single point, but has each structure converged again in HSE06. At each charge DFT relaxed starting structures about the site, and for a full shell that stayed there a learned potential proposed more. The lowest form at the site was taken, which needn't be the lowest in the cell. Where hops were searched, it then settled, step by step, into any lower minimum that it reaches with its electrons kept, either over less than 0.2 eV or, if that minimum is no hop away, by a way no higher than its lowest hop. Values are for the settled form unless they say otherwise. A vacancy lies at that O site of the perfect film which is left over when all O are matched to those by the least movement, so it can move while trapped electrons stay on some of the same metals. An ionised one often settles at another site, and its main level then includes that move. Annealing, which wasn't done, would let an ionised one find lower sites and the glass close up further about it, and so raise its levels. Where no other start held two electrons, some moved metals or an O by 1 to 3 Å to make room for them, and how fast such a form arises is unknown. A hop moves an O or H by over 1.5 Å to another site, or changes what an H is bonded to. It keeps any trapped electrons at every minimum and saddle on its way, and in r²SCAN has a barrier back of at least 0.15 eV. Its barrier is r²SCAN's highest saddle over the start, with no zero-point energy or correction for images. Where it has several, those within 0.1 eV of that one were tested too, and some lower ones, as where its prefactor is large. Its rate adds the waiting time over any of them that lengthens the wait by a quarter or more in some method. An untested one may still be the slowest. A rate is along that one way, and counts no time in any minimum but the start. A hop's end may fall further. A single hop may be undone, so these aren't the activation energies of diffusion. Climbing-image nudged elastic bands (NEBs) ran towards the likeliest neighbouring minima. A saddle was sought at each hump, and any that converged was relaxed down both sides, until saddles, or NEBs with no hump, joined the two ends, or a few rounds had run. The lowest hops found are given, with each sort of end in turn. Rates are from harmonic transition-state theory with quantum modes and no thermal expansion, times Skodje and Truhlar's tunnelling factor for a parabolic barrier. A prefactor is one saddle's rate divided by exp(−barrier/kT), so it includes the zero-point energy, which the barrier leaves out. Every method's rate has r²SCAN's prefactor, in which any other mode within 15 cm⁻¹ of zero counts as 15. The modes are the whole cell's, at the lower cutoff. Structures and charges are r²SCAN's. A metal counts as bonded to O and to H within 2.65 and 2.45 Å for In, 2.35 and 2.2 Å for Ga and 2.65 and 2.45 Å for Mg. A bond to O is broken or made if it passes that by 0.15 Å on both sides. Coordinates are in Å from the O, the vacant site, the H or the middle of two H.", "film's_making": "The film is modelled by 6 cubic and periodic cells of 154 atoms, with no surface and no hydrogen of their own. They're fully oxidised (In at +3, Ga at +3, Mg at +2), so no cation dopes them, and they have no carriers. A learned potential cooled each from a melt, at 30 K/ps from 1,900 to 700 K, at no pressure. Its cations began mixed at random, and cells so small can't show whether they would separate. r²SCAN relaxed the cells to zero pressure, though a cube keeps a shear stress, mostly of 1 to 2 GPa, and aged them: it put a vacancy (neutral, and +2) or a proton at each O, or a hydride beside each metal atom, relaxed, undid that and relaxed again, and kept forms that were over 0.04 eV lower with no O–O or metal–metal bond. A wider search can still find lower ones. A sputtered or ALD film isn't made so, and its structure may differ.", "known_errors": "A random sample of defects was repeated, across some tens of amorphous oxides of In or Sn with various other cations. At the same structures, 55 r²SCAN barriers differed in VASP by 0.04 eV (root mean square; 5% of their mean). Against the RPA at the same structures, 227 barriers differed by 14% of their mean in r²SCAN, 8% in HSE06, 7% in DD-PBE0 and 18% in HISS (root mean squares). On average r²SCAN's were 7% lower, and HISS's 7% higher. The following tests are of the same methods in amorphous In–Ga–Zn oxides, and not in this film. At 34 sites r²SCAN's search was repeated with twice the effort and another seed. Of their 50 lowest barriers, 37 stayed within 0.05 eV. The rest moved by a median of 24%, and three several-fold, mostly as the defect began in another form. At the full cutoff and with opposite finite differences, 12 hops' r²SCAN prefactors moved by 0.08 of a decade (root mean square; 20%), but the harmonic approximation itself wasn't tested. Converged again in cells eight times as large, in r²SCAN at the lower cutoff, 61 barriers moved by 0.10 eV (root mean square; 12% of their mean), and most where the defect rearranges the film widely. Nine more had saddles whose filled level lay over r²SCAN's conduction edge or within 0.3 eV of it, and at least four of those ionised. Even with their electrons kept at the defect, the nine fell by 25% on average (17% in HSE06 at those structures), and two by over 75%. ", "lab_check": "Nothing that this method gives for defects in this film has been checked against measurements. Against six measured amorphous oxides with Sn or Mg, HSE06's gaps were on average 31% too narrow, and HISS's and DD-PBE0's 12 and 15% off (root mean squares). What follows is of the same method in oxides of In, Ga and Zn alone. We found no measured barrier or rate that is known to be this defect's, so these values are unchecked. Models of films' anneals and transistors' drift that were built on like calculations have missed their tests against measurements.", "cell": {"atoms": "In22 Ga22 Mg22 O88", "side_Å": 12.33, "film's_density_g/cm³": 5.2}, "site": "cell 2, site 123 (InGa2), an O that was chosen at random, apart from its cell's others", "charges": [{"charge": "+2", "start": {"vacant_O_site_in_the_perfect_film,_which_isn't_the_chosen_one": {"its_metals_(and_how_many_O_each_has)": "Ga at 1.80 Å (5 O), Mg at 1.96 Å (5 O), In at 2.12 Å (6 O)", "Bader_charge_e": -1.38, "electron's_potential_energy_over_the_mean_at_O_eV": 0.77}}, "search": "22 relaxations at neighbouring places, 75 NEBs and 76 saddles", "hops": [{"hop": "the vacancy moves", "saddles_on_the_way": 1, "film's_change": {"furthest_move": "O by 1.61 Å", "move_over_0.5_Å": "3 O and 2 Ga", "bonds_broken": "1 In–O, 3 Ga–O and 1 Mg–O", "bonds_made": "1 Ga–O and 1 Mg–O"}, "saddle": {"its_unstable_mode_moves_most": "O", "moving_O's_metals": "Mg at 1.98 Å (5 O), Ga at 1.99 Å (5 O), In at 2.04 Å (5 O)", "atoms_within_3.5_Å_of_the_moving_O_xyz": "O 0.00 0.00 0.00; Mg 0.53 -1.75 0.77; Ga -0.61 1.87 0.30; In -1.62 -0.53 -1.13; O 1.25 1.83 0.83; Ga 2.22 0.70 -0.54; O -1.67 1.71 -1.24; O -0.94 -2.59 -0.31; O 1.87 -0.45 2.45; O 3.04 -0.82 0.09; O -1.99 2.16 1.48; O 2.23 0.44 -2.40; O 1.25 -2.27 -2.11; Ga 1.91 1.39 2.52", "imaginary_wavenumber_cm⁻¹": 102}, "end": {"metals_about_the_emptied_site": "InGaMg2"}, "end_over_the_start_eV": {"r²SCAN": 0.06, "HSE06": -0.01, "DD-PBE0": -0.05, "HISS": -0.16}, "barrier_eV": {"r²SCAN": 0.42, "HSE06": 0.45, "DD-PBE0": 0.45, "HISS": 0.47, "HSE06, relaxed": 0.45}, "barrier's_range_across_methods": {"eV": 0.05, "percent_of_their_mean": 10}, "zero-point_change_eV": -0.03, "rates": {"100 °C": {"prefactor_THz": 25.0, "log10_of_the_rate_per_second": {"r²SCAN": 7.7, "HSE06": 7.4, "DD-PBE0": 7.3, "HISS": 7.0, "HSE06, relaxed": 7.4}, "range_in_decades": 0.6}, "250 °C": {"prefactor_THz": 24.0, "log10_of_the_rate_per_second": {"r²SCAN": 9.3, "HSE06": 9.1, "DD-PBE0": 9.0, "HISS": 8.8, "HSE06, relaxed": 9.1}, "range_in_decades": 0.5}, "400 °C": {"prefactor_THz": 23.0, "log10_of_the_rate_per_second": {"r²SCAN": 10.2, "HSE06": 10.0, "DD-PBE0": 10.0, "HISS": 9.8, "HSE06, relaxed": 10.0}, "range_in_decades": 0.4}}, "notes": ["At the end, relaxing in HSE06 led to another structure, with a move of 0.8 Å, so that has no value."]}, {"hop": "the vacancy moves", "saddles_on_the_way": 3, "at_the_highest": "a rearrangement on the way", "film's_change": {"furthest_move": "O by 1.54 Å", "move_over_0.5_Å": "3 O, 2 Ga and 1 Mg", "bonds_broken": "2 In–O, 3 Ga–O and 3 Mg–O", "bonds_made": "1 In–O, 3 Ga–O and 4 Mg–O"}, "saddle": {"its_unstable_mode_moves_most": "O", "moving_O's_metals": "Ga at 1.86 Å (4 O), In at 2.13 Å (6 O), Mg at 2.50 Å (6 O)", "atoms_within_3.5_Å_of_the_moving_O_xyz": "O 0.00 0.00 0.00; Ga 0.59 0.46 -1.70; In 1.72 -1.15 0.51; Ga 1.27 1.94 0.84; Mg -0.88 -0.44 2.30; O 1.14 2.10 -0.99; O -2.15 -1.35 1.05; O 2.24 0.62 1.64; O 0.55 -1.85 2.17; O 2.35 -0.51 -1.66; In -2.82 0.74 0.37; In -2.13 -2.19 -0.94; O -2.91 -0.27 -1.44; O 0.14 0.17 -3.39; O -2.18 1.20 2.32; O -0.04 2.84 2.01", "imaginary_wavenumber_cm⁻¹": 101}, "end": {"metals_about_the_emptied_site": "In2Ga"}, "end_over_the_start_eV": {"r²SCAN": 0.49, "HSE06": 0.6, "DD-PBE0": 0.64, "HISS": 0.71, "HSE06, relaxed": 0.59}, "barrier_eV": {"r²SCAN": 0.67, "HSE06": 0.72, "DD-PBE0": 0.74, "HISS": 0.81, "HSE06, relaxed": 0.69}, "barrier's_range_across_methods": {"eV": 0.13, "percent_of_their_mean": 18}, "zero-point_change_eV": -0.03, "other_saddles_that_slow_it": [{"over_r²SCAN's_highest_eV": {"r²SCAN": -0.02, "HSE06": 0.04, "DD-PBE0": 0.05, "HISS": 0.08}, "imaginary_wavenumber_cm⁻¹": 102, "zero-point_change_eV": -0.04, "prefactor_THz": {"100 °C": 26.0, "250 °C": 23.0, "400 °C": 22.0}}], "rates": {"100 °C": {"prefactor_THz": 72.0, "log10_of_the_rate_per_second": {"r²SCAN": 4.4, "HSE06": 3.2, "DD-PBE0": 2.7, "HISS": 1.5, "HSE06, relaxed": 3.5}, "range_in_decades": 2.9}, "250 °C": {"prefactor_THz": 65.0, "log10_of_the_rate_per_second": {"r²SCAN": 6.9, "HSE06": 6.0, "DD-PBE0": 5.7, "HISS": 4.8, "HSE06, relaxed": 6.3}, "range_in_decades": 2.1}, "400 °C": {"prefactor_THz": 63.0, "log10_of_the_rate_per_second": {"r²SCAN": 8.3, "HSE06": 7.6, "DD-PBE0": 7.3, "HISS": 6.7, "HSE06, relaxed": 7.8}, "range_in_decades": 1.6}}, "notes": ["Its rates count the other saddle given too, while the barrier and the prefactor beside them are those of r²SCAN's highest alone. A height over it is from single points at both saddles, as the search left them, with spin tested only at a narrow gap. Relaxed HSE06 takes HSE06's."]}, {"hop": "the vacancy moves", "saddles_on_the_way": 4, "at_the_highest": "a rearrangement on the way", "film's_change": {"furthest_move": "O by 2.66 Å", "move_over_0.5_Å": "13 O, 3 Mg, 4 Ga and 1 In", "bonds_broken": "4 In–O, 5 Ga–O and 3 Mg–O", "bonds_made": "1 In–O, 3 Ga–O and 5 Mg–O"}, "saddle": {"its_unstable_mode_moves_most": "O", "moving_O's_metals": "Ga at 1.77 Å (5 O), Mg at 1.95 Å (5 O), In at 2.64 Å (6 O)", "atoms_within_3.5_Å_of_the_moving_O_xyz": "O 0.00 0.00 0.00; Ga 0.77 1.57 -0.30; Mg -0.71 -1.11 1.44; In 1.87 -1.81 -0.42; In -2.61 0.13 -0.42; O 0.43 -1.89 -1.92; O 1.47 1.13 -2.10; O -0.18 2.42 1.46; O -1.93 -2.10 0.11; O 0.87 -2.41 1.29; O -2.58 -0.11 1.65; Ga 1.07 -0.50 -2.90; O 1.06 0.22 3.07; O 0.04 3.21 -1.19; O 2.36 2.47 0.23; O -2.52 2.28 -0.58; In -1.51 -2.55 -1.85", "imaginary_wavenumber_cm⁻¹": 144}, "end": {"metals_about_the_emptied_site": "InGa2"}, "end_over_the_start_eV": {"r²SCAN": 0.83, "HSE06": 0.69, "DD-PBE0": 0.66, "HISS": 0.59, "HSE06, relaxed": 0.68}, "barrier_eV": {"r²SCAN": 1.01, "HSE06": 0.9, "DD-PBE0": 0.89, "HISS": 0.86, "HSE06, relaxed": 0.9}, "barrier's_range_across_methods": {"eV": 0.15, "percent_of_their_mean": 17}, "zero-point_change_eV": 0.07, "rates": {"100 °C": {"prefactor_THz": 0.0098, "log10_of_the_rate_per_second": {"r²SCAN": -3.7, "HSE06": -2.2, "DD-PBE0": -2.0, "HISS": -1.6, "HSE06, relaxed": -2.1}, "range_in_decades": 2.1}, "250 °C": {"prefactor_THz": 0.012, "log10_of_the_rate_per_second": {"r²SCAN": 0.3, "HSE06": 1.4, "DD-PBE0": 1.5, "HISS": 1.8, "HSE06, relaxed": 1.4}, "range_in_decades": 1.5}, "400 °C": {"prefactor_THz": 0.013, "log10_of_the_rate_per_second": {"r²SCAN": 2.6, "HSE06": 3.4, "DD-PBE0": 3.5, "HISS": 3.7, "HSE06, relaxed": 3.4}, "range_in_decades": 1.2}}}]}, {"charge": "0", "start": {"vacant_O_site_in_the_perfect_film": {"its_metals_(and_how_many_O_each_has)": "Ga at 1.85 Å (4 O), Ga at 1.88 Å (5 O), In at 2.09 Å (6 O)", "Bader_charge_e": -1.32, "electron's_potential_energy_over_the_mean_at_O_eV": -0.34}, "trapped_electrons": {"of_the_highest_filled_level": "Ga with 3 O has 22% (and gains 0.65 e), In with 5 O has 19% (and gains 0.56 e)", "closest_of_those_metals": "Ga–In at 2.57 Å, against 3.28 in the perfect film"}}, "search": "15 relaxations at neighbouring places, 14 NEBs and 15 saddles", "ionising": "It can give electrons to the conduction band. In r²SCAN the lowest such way found has its top 1.53 eV over the start. That is only an upper bound, and has no rate, since the band lies well over its true edge at this k-point. That way is lower than any hop that was found at this charge, so in r²SCAN it would probably ionise first.", "hops": [{"hop": "the vacancy moves", "saddles_on_the_way": 2, "film's_change": {"furthest_move": "O by 2.71 Å", "move_over_0.5_Å": "2 O and 2 Ga", "bonds_broken": "1 In–O and 2 Ga–O", "bonds_made": "1 In–O and 3 Ga–O"}, "saddle": {"its_unstable_mode_moves_most": "O", "moving_O's_metals": "Ga at 1.81 Å (3 O), Ga at 2.00 Å (5 O), Ga at 2.11 Å (4 O), Mg at 2.48 Å (6 O)", "atoms_within_3.5_Å_of_the_moving_O_xyz": "O 0.00 0.00 0.00; Ga 1.61 -0.75 0.38; Ga -0.39 0.97 -1.71; Ga -0.62 1.57 1.26; Mg -2.00 -1.37 -0.53; O -1.49 2.19 -0.41; O -1.85 -0.06 -1.99; O -0.37 -2.73 -0.65; O 2.83 0.52 0.58; O 1.06 2.24 -1.58; O 1.09 2.43 1.32; O 1.71 -2.35 1.23; Ga -0.33 -2.98 1.26; O -2.05 -2.14 1.37; In 0.83 -2.19 -2.33; In -1.95 -0.40 2.71; Mg 2.55 2.38 -0.17", "imaginary_wavenumber_cm⁻¹": 208}, "end": {"trapped_electrons": {"of_the_highest_filled_level": "Ga with 3 O has 19% (and gains 0.74 e), Ga with 3 O has 15% (and gains 0.49 e)", "closest_of_those_metals": "Ga–Ga at 2.62 Å, against 3.14 in the perfect film"}, "metals_about_the_emptied_site": "InGa2"}, "end_over_the_start_eV": {"r²SCAN": 0.23, "HSE06": 0.29, "DD-PBE0": 0.31, "HISS": 0.38, "HSE06, relaxed": 0.29}, "barrier_eV": {"r²SCAN": 1.77, "HSE06": 2.02, "DD-PBE0": 2.2, "HISS": 2.48, "HSE06, relaxed": 2.03}, "barrier's_range_across_methods": {"eV": 0.71, "percent_of_their_mean": 34}, "zero-point_change_eV": -0.08, "rates": {"100 °C": {"prefactor_THz": 530.0, "log10_of_the_rate_per_second": {"r²SCAN": -9.1, "HSE06": -12.6, "DD-PBE0": -14.9, "HISS": -18.8, "HSE06, relaxed": -12.7}, "range_in_decades": 9.6}, "250 °C": {"prefactor_THz": 400.0, "log10_of_the_rate_per_second": {"r²SCAN": -2.4, "HSE06": -4.9, "DD-PBE0": -6.5, "HISS": -9.3, "HSE06, relaxed": -4.9}, "range_in_decades": 6.9}, "400 °C": {"prefactor_THz": 360.0, "log10_of_the_rate_per_second": {"r²SCAN": 1.3, "HSE06": -0.6, "DD-PBE0": -1.9, "HISS": -4.0, "HSE06, relaxed": -0.6}, "range_in_decades": 5.3}}, "notes": ["At the saddle, in DD-PBE0 and HISS, two electrons are unpaired, though the structure was found without spin."]}], "notes": ["The search went on past any minimum in which its electrons stayed on the same two metals, or in the same lone pair of a Sn, Sb or Ge, and counted that as its own site."]}], "note_on_the_runs": "A run of rough relaxations has up to four, with the time of all and the steps of the longest.", "run_times": ["rough r²SCAN relaxations of a search, in our DFT code, 12 runs (153 atoms): 175 to 1,471 s each on 4 vCPUs (AMD EPYC, Intel Xeon).", "rough r²SCAN bands, with their saddles and descents, in our DFT code, 89 runs (153 atoms): 88 to 4,226 s each on 4 vCPUs (AMD EPYC, Intel Xeon).", "r²SCAN saddle search and single point, in our DFT code, 5 runs (153 atoms): 165 to 1,068 s each on 8 vCPUs (AMD EPYC, Intel Xeon).", "single points in HSE06, DD-PBE0, HISS, with the search for lower states, in our DFT code, 6 runs (153 atoms): 566 to 937 s each on 16 vCPUs (AMD EPYC, Intel Xeon).", "HSE06 saddle search and single point, in our DFT code (153 atoms): 566 s on 16 vCPUs (AMD EPYC).", "r²SCAN relaxation and single point, in our DFT code, 4 runs (153 atoms): 120 to 242 s each on 8 vCPUs (AMD EPYC, Intel Xeon).", "single points in HSE06, DD-PBE0, HISS, with the search for lower states, in our DFT code, 2 runs (153 atoms): 42 to 199 s each on one H100.", "HSE06 relaxation and single point, in our DFT code, 4 runs (153 atoms): 421 to 1,395 s each on 16 vCPUs (AMD EPYC, Intel Xeon).", "the whole cell's rough r²SCAN force constants, by finite differences, in our DFT code, 8 runs (153 atoms): 150 to 250 s each on one H100.", "HSE06 saddle search and single point, in our DFT code, 3 runs (153 atoms): 23 to 39 s each on one H100.", "single points in r²SCAN, HSE06, DD-PBE0, HISS, with the search for lower states, in our DFT code, 4 runs (153 atoms): 37 to 44 s each on one H100."]}